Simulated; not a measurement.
{"series": "Selective deposition: Hf(NO₃)₄ [tetrakis(nitrato)hafnium] on a layer of each inhibitor on amorphous HfO₂ with 6.7 OH per nm²", "what_changes": "the inhibitor", "about": "These values are gathered from the members' own records, and the series may have further members that aren't given here. A pair of members is compared in the methods that have both. The methods disagree on it if two put it in opposite orders, each by more than any stated margin, and it's otherwise too close to tell if one is within that margin. Signs are counted likewise. A percentage is null where the mean size is within the margin. Agreement between methods doesn't show that they're right.", "quantities": [{"quantity": "the whole precursor's adsorption energy on the full layer, in eV"}, {"quantity": "the energy of the fastest reaction's top on the full layer, from the reactants, in eV"}, {"quantity": "the whole precursor's adsorption energy on the layer with one molecule missing, in eV", "methods_and_checks": ["Plane-wave PAW DFT on slabs in the DFT code. Learned potentials proposed the structures, r²SCAN+rVV10 converged them, and any other method is a single point on those. Energies have no zero-point terms. Each member has the fastest of its searched reactions, by transition-state theory at 250 °C and 10 Pa, so the sort can change along the series. A product can fall back until its by-product leaves, or until a further step uses it up, which is assumed to take a second. An H atom that splits off an arriving molecule on a metal is assumed not to return. The layer is one packing in a small periodic cell, on an ideal slab, and a missing molecule repeats in every cell. A real layer has a range of gaps, and boundaries and dirt, and can spread aside to make room. A co-reactant can also change it, as by hydrolysing a silane's remaining ligands. So these numbers don't say whether a real film grows. No barrier in a layer has been checked against a measurement. Forty cases on layers were searched again, from another seed and with twice the effort. In r²SCAN+rVV10, 76 bound states moved by 0.06 eV on average (5% of the binding), and three were lower by 0.2 to 0.9 eV. 126 reactions' tops moved by 0.15 eV (13% of their mean distance from the gas's level): 12 were lower by 0.2 to 1.3 eV, and 14 higher by 0.2 to 1.0. So the fastest rate at 250 °C moved over a hundredfold on 17 of 75 faces. Both searches share their potentials and their rules for sites, and can miss the same path. These are calculated steps on ideal slabs, and no forecast of whether or where a film grows, even where the methods agree. A rule that we built on such steps called 22 of 50 published cases of selective deposition rightly (44%), where always saying “no selectivity” gets 25."], "members": [{"member": "AcOH [acetic acid]", "r²SCAN+rVV10": -1.64, "rev-vdW-DF2": -1.36, "optB88-vdW": -1.63, "HSE06-D3(BJ)": -1.52, "ωB97M-V": -1.7}, {"member": "SiMe₃(NMe₂) [(dimethylamino)trimethylsilane]", "r²SCAN+rVV10": -2.27, "rev-vdW-DF2": -1.65, "optB88-vdW": -2.14, "HSE06-D3(BJ)": -2.02, "ωB97M-V": -2.42}]}, {"quantity": "the energy of the fastest reaction's top on the layer with one molecule missing, from the reactants, in eV"}]}